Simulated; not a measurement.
{"reaction": "RhH(CO)4 + AlCl3 → RhCl(CO)4 + AlHCl2", "what": "Exchange of ligands in the gas: H on Rh changes places with Cl on the Al of AlCl3.", "about": "One reaction of two uncharged molecules in the gas. The first is a precursor for atomic layer or chemical vapour deposition, a fragment of one or the product of its earlier exchanges, and the other a co-reactant, etchant, by-product or radical that it may meet. Such reactions run where doses overlap, and are only analogues of those on a surface. The reaction was listed by rule, so the same pair may react faster in another way, and its molecules may never have been made. Each is taken as a monomer, though some, such as BH3 and many of Al's, dimerise. Formulas show which atoms are joined, and no multiple bonds.", "method": {"program": "PySCF 2.15.1, in Gaussian basis sets with density fitting. Elements beyond Kr have scalar-relativistic core potentials, and lighter ones no relativity.", "search": "The learned potential OrbMol-v2 searched each molecule's shapes, conformers and spins. It sought the path from random guesses with the bonds half made, and by drawing the free molecules together, and followed each saddle down on both sides. Isomers of one complex are taken to interconvert freely.", "structures": "The lowest few forms of each molecule and the lowest path's saddles were relaxed in ωB97X-D3(BJ), in def2-TZVP with def2-SVP on C and H. So were that path's intermediates, and the reactants' complex and the deepest one where the potential binds them by over 34 kJ/mol, in one whole spin. That functional also gave the harmonic vibrations (by finite differences), the dipoles, the Mayer bond orders and the Hirshfeld charges, whose free atoms are spherical, spin-restricted Hartree–Fock ones.", "energies": "Single points on those structures in def2-TZVPD, with no counterpoise correction. ωB97M-V is the main method, and each molecule has the spin that is lowest in it. Open shells are unrestricted, and so is a singlet saddle, pair's complex or molecule with a partly filled d shell, where ωB97X-D3(BJ) finds that lower. Those states were tested for stability only in that functional, from which the others start. The d⁰ molecules of Cr, Ru and Os were tested too, unless a doubt says otherwise, but are taken as open shells only where all four functionals prefer that by 8 kJ/mol or more, since exact exchange favours it. Other singlet molecules are restricted and untested. r²SCAN has no exact exchange, and usually puts barriers too low. Spin–orbit coupling is left out, but for the levels of free O, OH and halogen atoms, which are from separate first-order PBE0 runs in our DFT code.", "CCSD(T)": "On restricted Hartree–Fock orbitals with a frozen core, in def2-TZVPP, plus MP2's change on going to def2-QZVPP. It isn't extrapolated to a complete basis. Transition metals' outer s and p shells, and the d shells of Ga to Br and In to I, are correlated in these valence bases with no counterpoise correction, which overbinds their saddles and complexes (by up to 26 kJ/mol, or 39%, in a few tests in MP2).", "thermal_terms": "Ideal gases at 1 bar, of rigid rotors with unscaled harmonic vibrations, each in one conformer. The entropy of modes under about 100 cm⁻¹ is damped by Grimme's formula. All the methods share these terms.", "rates": "Transition-state theory from the free reactants over each saddle, with Eckart's tunnelling. That is in series with their meeting, as hard spheres 5 Å across, and with the products' parting, by detailed balance with such a meeting (or for a single product, with its falling apart at kT/h). They're forward rates, in the limit of high pressure, with any complex in a steady state. An error of 10 kJ/mol changes one eightfold at 300 °C. The shared entropies' error can be tenfold too, and isn't in the spread."}, "known_errors": ["Against measurements on small molecules, ωB97M-V missed three of our five marks. Its reaction enthalpies are off by 7 kJ/mol on average (8%) in 27 cases with no transition metal, which passed, and by 20 (24%) in 14 with one, which missed. Its 16 rates of abstraction are off threefold on average, which passed. Its 12 other rates are off twentyfold, and their changes between like cases by 106%, which missed. The worst are its only two of transition metals: Ti(NMe2)4 with NH3 is ten million times too slow, for no known reason, and Fe(CO)4 with H2, which changes spin, 20,000 times too fast. Its 20 activation energies are off by 7 kJ/mol (42%), which missed. In that order CCSD(T), which lacks that Ti case, is off by 6%, 16%, elevenfold, eightfold and 21%. Four more cases have no calculated rate. Nearly all the rates are of silanes and germanes, and none is of Mo, W, Ru, Rh or Ir, nor of an exchange between centres, a silylation, an addition to an oxo or a transfer of O.", "In 47 random cases with a rate, most of them small, a separate search from other random starts gave one over ten times higher in 1 (2%), by 300,000 times, and over ten times lower in 2.", "DFT refines only the potential's lowest saddle for a stage, unless that fails. "], "molecules": {"RhH(CO)4": {"spin": "singlet", "reacting_bonds": ["Rh–H 1.58 Å, order 0.78"], "charges_e": ["Rh +0.16"], "dipole_D": 0.74, "symmetry_number": 3}, "AlCl3": {"spin": "singlet", "reacting_bonds": ["Al–Cl 2.07 Å, order 1.27"], "charges_e": ["Al +0.54"], "dipole_D": 0.0, "symmetry_number": 6}, "RhCl(CO)4": {"spin": "singlet", "reacting_bonds": ["Rh–Cl 2.36 Å, order 0.90"], "charges_e": ["Rh +0.23"], "dipole_D": 4.04, "symmetry_number": 3}, "AlHCl2": {"spin": "singlet", "reacting_bonds": ["Al–H 1.56 Å, order 0.96"], "charges_e": ["Al +0.54"], "dipole_D": 1.08, "symmetry_number": 2}}, "reaction_enthalpy_at_298_K_kJ_mol": {"ωB97M-V": 138.1, "PW6B95-D3(BJ)": 136.1, "PBE0-D3(BJ)": 143.8, "r²SCAN-D4": 149.3, "CCSD(T)": 145.0, "range": "13.2 kJ/mol, 9% of their mean size", "signs": "agree"}, "of_which_zero_point_kJ_mol": -4.6, "reaction_entropy_at_298_K_J_mol_K": 11.2, "ωB97M-V_reaction_free_energy_at_1_bar_kJ_mol": {"100 °C": 134.1, "200 °C": 133.1, "300 °C": 132.2, "400 °C": 131.2}, "paths": [{"whole_spin": "singlet", "tries": 64, "path": "The lowest found. A lower one may exist.", "stages": [{"no_barrier": "On the potential the free products can fall together into the reactants' complex with no barrier. ωB97X-D3(BJ) single points at 21 places on that approach, from +4 to -194 kJ/mol over those molecules in their lowest spins, show none over 4 kJ/mol, though one between two of them wouldn't show, and that functional and basis tend to bind more than ωB97M-V does."}], "lowest_complexes_found": [{"what": "the reactants' complex", "enthalpy_over_the_free_reactants_at_298_K_kJ_mol": {"ωB97M-V": -69.5, "PW6B95-D3(BJ)": -62.5, "PBE0-D3(BJ)": -60.1, "r²SCAN-D4": -47.7, "range": "21.8 kJ/mol, 36% of their mean size", "signs": "agree"}, "entropy_at_298_K_J_mol_K": -165.1, "parting": ["Rh–H 1.57 Å, order 0.82", "Al–Cl 2.13 Å, order 1.10"], "forming": ["Rh–Cl 3.75 Å, order 0.00", "Al–H 2.99 Å, order 0.00"], "other_bonds_between_the_two": ["Rh–Al 2.60 Å, order 0.32"], "charge_on_the_first_reactants_atoms_e": 0.48}]}], "rates": {"no_saddle": "The methods enter only by the reaction's free energy, so their agreement says nothing of the rate's error.", "°C": [100, 200, 300, 400], "log10_rate_constant_cm3_per_molecule_and_s": {"ωB97M-V": [-28.4, -24.2, -21.5, -19.6], "PW6B95-D3(BJ)": [-28.1, -24.0, -21.3, -19.5], "PBE0-D3(BJ)": [-29.2, -24.9, -22.1, -20.1], "r²SCAN-D4": [-29.9, -25.5, -22.6, -20.5], "CCSD(T)": [-29.3, -25.0, -22.2, -20.2], "range": [1.8, 1.5, 1.3, 1.0]}, "ωB97M-V_log10_chance_per_collision": [-18.7, -14.7, -12.0, -10.1], "ωB97M-V_limited_at_300_°C_by": "the products' parting, so this is only a ceiling, and the need to line up can make the real rate far lower"}, "run_times": ["search over shapes, conformers and spins, with the learned potential OrbMol-v2, 4 runs (4 to 10 atoms): 13 to 57 s each on 4 vCPUs (AMD EPYC, Intel Xeon).", "ωB97X-D3(BJ) relaxations and vibrations, and single points in four functionals, in PySCF, 2 runs (10 atoms): 770 to 1,029 s each on 8 vCPUs (AMD EPYC).", "ωB97X-D3(BJ) relaxations and vibrations, and single points in four functionals, in PySCF, 2 runs (4 atoms): 53 to 68 s each on 4 vCPUs (AMD EPYC).", "search for a reaction's path, with the learned potential OrbMol-v2 (14 atoms): 344 s on 16 vCPUs (AMD EPYC).", "ωB97X-D3(BJ) single points along a path, in PySCF (14 atoms): 1,457 s on 16 vCPUs (AMD EPYC).", "ωB97X-D3(BJ) relaxation of a complex, its vibrations, and single points in four functionals, in PySCF (14 atoms): 3,139 s on 16 vCPUs (AMD EPYC).", "CCSD(T) in a triple-zeta basis, and MP2 in that and a quadruple-zeta one, in PySCF (10 atoms): 1,965 s on 16 vCPUs (AMD EPYC).", "CCSD(T) in a triple-zeta basis, and MP2 in that and a quadruple-zeta one, in PySCF, 2 runs (4 atoms): 31 to 81 s each on 4 vCPUs (AMD EPYC).", "CCSD(T) in a triple-zeta basis, and MP2 in that and a quadruple-zeta one, in PySCF (10 atoms): 4,233 s on 32 vCPUs (Intel Xeon)."]}